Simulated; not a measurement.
{"material": "amorphous Si₆₄Sr₂₉Ti₇ oxynitride with 30% N", "family": "silicate, aluminate and oxynitride glasses", "design": {"Al": 0, "Mg": 0, "Sr": 29, "La": 0, "Y": 0, "Sc": 0, "Ta": 0, "Ti": 7, "nitrogen": 30}, "nominal_atomic_percent": {"Si": 25.73, "Sr": 11.66, "Ti": 2.81, "O": 41.85, "N": 17.94}, "method": "One small cell of this glass, which a learned potential quenched from the melt. r²SCAN in the DFT code relaxed the atoms without spin, in a cell whose volume the potential had set, and HSE06 was run on the result. A gap lies between a cell's highest filled and lowest empty levels at Γ, so tail and defect states count. The formation energy is from the elements' crystals and O₂ and N₂ molecules, with no correction. The quench is many orders of magnitude faster than any real melt's, and the glass has no hydrogen or pores, so a deposited film may be denser or lighter. This composition may crystallise, unmix or lose nitrogen when it is really melted.", "check_against_measurements": "None of these values has been checked against measurements.", "atoms_in_the_cell": {"N": 14, "O": 32, "Si": 20, "Sr": 9, "Ti": 2}, "shows_crystalline_order": false, "formation_energy_ev_per_atom": -2.447, "r2scan_gap_ev": 2.939, "hse06_gap_ev": 4.079, "relaxation": {"converged": true, "steps": 7, "energy_change_ev": -0.157, "largest_force_left_ev_per_angstrom": 0.037}, "structure_from_the_learned_potential": {"cubic_cell_side_angstrom": 10.296, "positions_angstrom": {"N": [[4.008, 7.133, 0.09], [1.958, 4.403, 2.024], [9.07, 0.034, 4.342], [4.906, 3.069, 4.154], [3.49, 5.483, 4.444], [3.818, 9.691, 10.171], [9.697, 3.084, 2.745], [1.464, 9.406, 3.639], [5.798, 0.759, 2.318], [6.735, 8.632, 1.239], [9.436, 7.995, 2.972], [8.833, 3.316, 8.335], [4.135, 8.766, 2.537], [3.888, 2.262, 1.461]], "O": [[3.47, 4.165, 9.834], [4.561, 4.713, 1.971], [6.049, 4.26, 9.274], [0.808, 9.205, 9.112], [6.316, 2.204, 6.27], [7.581, 5.595, 6.646], [1.112, 2.235, 8.363], [9.833, 5.583, 1.823], [10.144, 6.404, 6.954], [8.287, 7.921, 5.569], [1.05, 1.552, 4.409], [9.551, 1.197, 9.804], [3.69, 8.112, 7.731], [8.578, 9.086, 9.548], [0.756, 9.906, 6.235], [3.566, 0.795, 3.791], [4.568, 1.977, 9.044], [9.053, 5.738, 4.499], [1.214, 4.062, 4.547], [4.486, 3.946, 7.187], [1.717, 8.062, 1.378], [6.147, 5.588, 3.798], [8.205, 5.929, 9.573], [6.049, 8.449, 8.876], [6.728, 8.867, 3.842], [0.214, 3.66, 0.13], [9.447, 2.852, 5.529], [1.122, 6.436, 3.711], [6.657, 0.54, 9.954], [10.189, 9.878, 1.275], [3.682, 8.841, 5.167], [3.476, 1.865, 6.27]], "Si": [[3.373, 3.859, 1.179], [9.855, 6.399, 3.238], [4.656, 3.581, 8.811], [10.106, 2.65, 9.189], [4.561, 1.76, 2.981], [0.448, 0.07, 4.728], [8.846, 6.431, 6.017], [0.264, 4.065, 1.695], [3.208, 9.517, 3.811], [5.837, 9.323, 2.469], [3.363, 8.358, 1.037], [0.114, 2.85, 4.251], [4.812, 2.654, 5.964], [0.586, 8.814, 2.333], [2.095, 5.105, 3.634], [4.391, 8.246, 9.169], [4.769, 4.76, 3.639], [8.381, 8.827, 4.147], [9.963, 9.918, 9.922], [6.983, 9.223, 10.011]], "Sr": [[1.809, 7.702, 6.068], [6.24, 6.148, 0.875], [5.42, 7.269, 5.631], [0.109, 6.78, 9.546], [7.479, 3.787, 4.684], [8.301, 1.173, 1.883], [8.414, 1.158, 6.892], [1.932, 3.713, 6.779], [2.569, 0.273, 7.838]], "Ti": [[7.695, 4.715, 8.414], [4.868, 0.946, 0.299]]}}, "structure_relaxed_by_dft": {"cubic_cell_side_angstrom": 10.296, "positions_angstrom": {"N": [[4.041, 7.118, 0.124], [1.939, 4.393, 2.02], [9.099, 0.05, 4.324], [4.909, 3.097, 4.16], [3.457, 5.509, 4.447], [3.863, 9.66, 10.161], [9.692, 3.02, 2.748], [1.488, 9.429, 3.654], [5.794, 0.778, 2.285], [6.764, 8.636, 1.244], [9.463, 8.001, 2.991], [8.776, 3.293, 8.377], [4.169, 8.77, 2.562], [3.899, 2.289, 1.448]], "O": [[3.429, 4.179, 9.817], [4.527, 4.753, 1.98], [6.01, 4.289, 9.301], [0.812, 9.199, 9.123], [6.341, 2.223, 6.257], [7.592, 5.601, 6.644], [1.077, 2.239, 8.345], [9.79, 5.534, 1.85], [10.164, 6.44, 6.937], [8.301, 7.931, 5.561], [1.06, 1.578, 4.518], [9.54, 1.176, 9.804], [3.689, 8.031, 7.746], [8.58, 9.062, 9.542], [0.743, 9.863, 6.248], [3.567, 0.83, 3.773], [4.544, 1.991, 9.031], [9.06, 5.75, 4.504], [1.152, 4.096, 4.531], [4.476, 3.927, 7.181], [1.741, 8.089, 1.379], [6.108, 5.624, 3.813], [8.222, 5.89, 9.566], [6.064, 8.37, 8.891], [6.749, 8.912, 3.843], [0.195, 3.645, 0.136], [9.407, 2.875, 5.54], [1.129, 6.461, 3.681], [6.636, 0.507, 9.907], [10.184, 9.861, 1.276], [3.687, 8.918, 5.2], [3.507, 1.805, 6.278]], "Si": [[3.372, 3.877, 1.162], [9.858, 6.394, 3.236], [4.634, 3.597, 8.814], [10.083, 2.642, 9.192], [4.564, 1.793, 2.964], [0.473, 0.078, 4.752], [8.848, 6.436, 6.023], [0.249, 4.022, 1.704], [3.238, 9.552, 3.813], [5.861, 9.346, 2.453], [3.399, 8.356, 1.061], [0.09, 2.842, 4.277], [4.818, 2.625, 5.964], [0.617, 8.833, 2.343], [2.076, 5.11, 3.625], [4.403, 8.197, 9.172], [4.741, 4.785, 3.642], [8.399, 8.844, 4.146], [9.96, 9.898, 9.927], [6.98, 9.205, 9.998]], "Sr": [[1.844, 7.676, 6.002], [6.261, 6.165, 0.907], [5.453, 7.363, 5.585], [0.101, 6.805, 9.508], [7.464, 3.804, 4.662], [8.305, 1.118, 1.877], [8.411, 1.155, 6.907], [1.951, 3.616, 6.711], [2.571, 0.246, 7.864]], "Ti": [[7.662, 4.703, 8.416], [4.863, 0.954, 0.261]]}}, "run_times": ["a learned potential's quench at 7 K/ps in LAMMPS, 4 melts to a run, 4 runs (400 to 403 atoms): 4,733 to 5,326 s each on 4 vCPUs (AMD EPYC).", "a learned potential's quench of 6 small cells in LAMMPS (77 atoms): 280 s on 4 vCPUs (AMD EPYC).", "r²SCAN relaxation, 6 runs (77 to 80 atoms): 35 to 55 s each on 16 vCPUs (AMD EPYC).", "r²SCAN single point, 6 runs (77 to 80 atoms): 7 to 14 s each on 16 vCPUs (AMD EPYC).", "HSE06 single point, 6 runs (77 to 80 atoms): 15 to 23 s each on 16 vCPUs (AMD EPYC, Intel Xeon)."]}